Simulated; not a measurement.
{"formula": "Ac3Tc2O10", "space_group": "C2/m", "property": "a calculation that gave no result", "of": {"calculation": "a fit to the energies of spin orders", "settings": {"transition": "Néel"}}, "method": {"name": "a fit to the energies of spin orders, for the crystal as relaxed in r²SCAN", "program": "The DFT code for the ground state"}, "notes": ["The remaining notes are on the crystal's structure and ground state.", "r²SCAN can choose the wrong magnetic order, or give one to a crystal that really has none."], "caution": "The crystal's structure or ground state is in some doubt; see the notes after the results.", "structure": {"cell": {"a": 8.054, "b": 8.027, "c": 7.269, "beta": 115.65}, "sites": [["Ac", "2a", 0, 0, 0], ["Ac", "4h", 0, 0.258, 0.5], ["Tc", "4i", 0.3638, 0, 0.8282], ["O", "4i", 0.1001, 0, 0.7229], ["O", "4i", 0.318, 0, 0.5282], ["O", "4i", 0.3592, 0, 0.0937], ["O", "8j", 0.1298, 0.2721, 0.2086]], "relaxed_in": "r²SCAN", "starting_structure": "a guess, made by putting other elements into another crystal's structure, and relaxing or resizing it with learned potentials"}, "ground_state": {"method": "r²SCAN", "program": "dft", "energy_above_hull_meV_per_atom": 0, "magnetic_order": "antiferromagnetic"}, "notes_on_the_results": {"notes": ["The calculation in r²SCAN gave no ordering temperature. The couplings were to be fitted to the energies of collinear orders. 16 runs were made, in cells of up to 30 atoms, of which 4 are left out, for moments that changed their sizes or directions. The k-meshes have 48 to 100 points. That leaves too few to fix the couplings, so there are no values. Spins that turn over or change size with their order don't follow a Heisenberg model.", "The remaining notes are on the crystal's structure and ground state.", "In r²SCAN, a gap as narrow as this crystal's is often half the real one, or less."]}, "run_times": {"this_calculation": ["r²SCAN single point, 21 runs (spin-polarised): from 12 s to 86 s (both of those: 30 atoms, 48 k-points) on 16 vCPUs, summing to 14 min."]}}